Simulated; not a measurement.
{"material": "Fm-3m Cu(111) on R-3m Ba₃Nb₂O₈(0001)", "family": "metals on semiconductors and insulators", "design": {"substrate": "Ba3Nb2O8", "film": "Cu", "fit": 1}, "method": "One abrupt interface between two stoichiometric slabs in vacuum, at 0 K, with the film strained to the substrate. Indices are on the axes of each space group's standard setting. Each crystal was relaxed beforehand in r²SCAN+rVV10 in VASP. The learned potential PET-MAD ranked its faces and endings, and with D3 chose the arrangement, and but for magnetic metals and some other magnets set the film's thinning and inner displacements and each slab's far face, which DFT holds as they are. r²SCAN+rVV10 in our DFT code (PAW, 480 eV, dipole correction) relaxed up to 6 Å on each side of the interface, and the same atoms of each slab alone, for up to three pairs of endings. The values are those of the pair with the highest work of separation less the cost of its two cuts, which is the potential's less what the bare slabs gain in DFT. Band edges are those of the unstrained bulk crystals in HSE06, plus any spin–orbit shift from r²SCAN in VASP, lined up by the atoms' potentials in each slab's middle, and followed to the interface along any field there.", "check_against_measurements": {"summary": "The barriers were compared with published measurements on 249 pairs, whatever face was measured and with a pair's two barriers related by its measured gap, and were 0.45 eV off for electrons and 0.53 for holes (root mean square), with the largest misses on wide gaps. Their differences between two substrates under one metal beat predicting none, though for electrons only narrowly without the gaps of over 5 eV, but those between two metals on one substrate didn't: they were 0.44 eV off against 0.38, though 70% of those measured at 0.2 eV or more had the right sign. The works were compared with those of 62 pairs, mostly from liquid drops on ceramics or glass and then raised by 28% (the median by which the solid metals' calculated surface energies exceed their liquids' measured surface tensions), and were 0.76 J/m² too high on average, most of all on nitrides, SiC and diamond, and their differences were worse than predicting none (1.04 against 0.54 J/m²). The dipole is unchecked. Where two metals' barriers were calculated to differ by 0.65 eV or more, the measured difference was typically a third of that, so a ranking of metals is the calculation's, and may not hold in real contacts. The 25 electron barriers that were calculated at 0.6 eV or less, with 1.5 eV or more for holes, were 0.5 eV too low on average. About a fifth of the library was added after this comparison: most of its magnets, ordered alloys and semimetals, every crystal of over 24 atoms, and those with Pr, Nd or a noble gas. Eleven electron barriers with those metals, seven of them Cr's, were then 0.77 eV off, or 0.43 without Cr on BN, which was 2.2 eV too low. Three more were stopped unfinished.", "properties": {"electron barrier": {"bar": "missed, with an error in a change of substrate of 0.63 eV, against a bar of 0.40 and 1.31 for predicting no change", "least_change_taken_as_resolved": "0.65 eV"}, "hole barrier": {"bar": "missed, with an error in a change of substrate of 0.80 eV, against a bar of 0.40 and 1.71 for predicting no change", "least_change_taken_as_resolved": "0.8 eV"}}, "failed": {"a barrier's change between two metals on one substrate": "an error of 0.44 eV, against a bar of 0.40 and 0.38 for predicting no change", "work of separation": "an error in a change of 1.04 J/m², against a bar of 0.45 and 0.54 for predicting no change"}}, "warnings": ["Nothing tests how far the two crystals would react in time, or whether this interface could be grown. Other faces, endings or oxygen contents can give very different values."], "caution": "Some of these results are doubtful; see the notes after them.", "substrate": {"formula": "Ba3Nb2O8", "space_group": "R-3m", "lattice_lengths_A": [6.006, 6.006, 21.349], "face": "(0001)", "cells_in_the_ending": 1, "outer_planes_before_relaxing": "Ba, O₃ at 0.7 Å, Nb at 1.3 Å, O at 2.6 Å", "on_the_relaxed_bare_face": "each element's outermost atom lies at a depth of 0.0 Å for Ba, 0.4 Å for O and 1.2 Å for Nb", "hse06_gap_eV": 6.19, "r2scan_rvv10_gap_without_spin_orbit_coupling_eV": 5.24, "spin_orbit_coupling_included": true, "bare_ionisation_energy_eV": 5.45, "bare_electron_affinity_eV": -0.74}, "film": {"formula": "Cu", "space_group": "Fm-3m", "lattice_lengths_A": [3.569, 3.569, 3.569], "face": "(111)", "cells_in_the_ending": 1, "outer_planes_before_relaxing": "Cu, Cu at 2.1 Å", "note": "The lattice lengths are the unstrained crystal's, and the bare levels the strained film's.", "bare_work_function_eV": 4.76}, "fit": "16 cells of Cu(111) on 3 of Ba₃Nb₂O₈(0001), with [1-10] along [10-10], in 93.7 Å² and 213 atoms; the film is strained by +3.0% and +3.0% in the plane and −2.0% along its normal", "values": {"electron_barrier_eV": 3.37, "hole_barrier_eV": 2.82, "work_of_separation_J_per_m2": 0.46, "shortest_distance_across_A": 1.96, "interface_dipole_eV": 2.13}, "standard_errors": {}, "definitions": {"electron_barrier_eV": "The substrate's conduction edge less the Fermi level.", "hole_barrier_eV": "The Fermi level less the substrate's valence edge.", "work_of_separation_J_per_m2": "The energy to part the interface into two relaxed slabs, with the film still strained.", "shortest_distance_across_A": "The shortest distance between an atom of the substrate and one of the film.", "interface_dipole_eV": "How far joining raises the film's levels against the substrate's, from where a common vacuum level puts them."}, "search": ["the learned potential PET-MAD, with D3's dispersion, relaxed 32 placings, and has a work of separation of 0.47 J/m² for this one", "Ba₃Nb₂O₈ ends, before relaxing and in one cell of its face, in Ba, O₃ at 0.7 Å, Nb at 1.3 Å, O at 2.6 Å"], "other_endings": [], "bonding": "shortest distance across 1.96 Å (Cu–O, the film's atom first); contacts within 1.17 times their covalent radii and 0.7 Å of both atoms' shortest: Cu–O 1.1 per nm² at 1.96 Å, Cu–Ba 9.6 per nm² at 3.08–3.66 Å", "structure": {"cell_A": [[0.0, 10.403, 0.0], [-9.009, -5.201, 0.0], [0.0, 0.0, 46.08]], "symbols": "Ba O O O Nb O Ba O Nb O O O Ba Ba O O O Nb O Ba O Nb O O O Ba Ba O O O Nb O Ba O Nb O O O Ba Ba O O O Nb O Ba O Nb O O O Ba Ba O O O Nb O Ba O Nb O O O Ba Ba O O O Nb O Ba O Nb O O O Ba Ba O O O Nb O Ba O Nb O O O Ba Ba O O O Nb O Ba O Nb O O O Ba Ba O O O Nb O Ba O Nb O O O Ba Cu Cu Cu Cu Cu Cu Cu Cu Cu Cu Cu Cu Cu Cu Cu Cu Cu Cu Cu Cu Cu Cu Cu Cu Cu Cu Cu Cu Cu Cu Cu Cu Cu Cu Cu Cu Cu Cu Cu Cu Cu Cu Cu Cu Cu Cu Cu Cu Cu Cu Cu Cu Cu Cu Cu Cu Cu Cu Cu Cu Cu Cu Cu Cu Cu Cu Cu Cu Cu Cu Cu Cu Cu Cu Cu Cu Cu Cu Cu Cu Cu Cu Cu Cu Cu Cu Cu Cu Cu Cu Cu Cu Cu Cu Cu Cu", "substrate_atoms": 117, "positions_from_the_learned_potential_A": [[-3.01, 5.2, 6.73], [-7.34, 2.22, 7.33], [-4.26, 2.94, 7.34], [-6.42, 5.25, 7.31], [-3.0, 1.73, 7.95], [-2.99, 5.19, 9.17], [-6.01, 3.48, 9.38], [-3.0, 1.7, 9.79], [-9.01, -5.2, 11.01], [-4.51, 4.33, 11.63], [-7.5, 4.33, 11.63], [-6.01, 1.74, 11.63], [-3.0, 1.73, 12.33], [-6.01, 3.47, 13.72], [-4.5, 0.87, 14.42], [-1.51, 0.87, 14.42], [-3.0, 3.46, 14.42], [-9.01, 5.2, 15.04], [-6.01, 3.47, 16.28], [-3.0, 1.73, 16.58], [-6.01, 0.0, 16.88], [-6.01, 3.47, 18.12], [-1.51, 2.6, 18.74], [-4.5, 2.6, 18.74], [-3.0, 0.01, 18.74], [-6.01, 0.0, 19.44], [-3.0, 1.73, 20.84], [-4.5, 4.34, 21.53], [-7.51, 4.34, 21.53], [-6.01, 1.73, 21.53], [-6.01, 3.47, 22.15], [-2.99, 2.01, 23.37], [-5.96, -0.17, 23.81], [-6.09, 3.59, 23.98], [-2.97, 1.72, 25.2], [-4.63, 1.14, 25.76], [-1.67, 0.53, 25.74], [-2.65, 3.36, 25.98], [-5.93, 3.42, 26.42], [-6.01, -0.0, 6.73], [-1.33, 2.22, 7.33], [-7.26, -2.26, 7.34], [-0.41, 5.25, 7.31], [-6.01, 6.93, 7.95], [-6.0, -0.01, 9.17], [-0.01, 3.48, 9.38], [-6.0, 6.9, 9.79], [-3.0, 5.2, 11.01], [-7.51, -0.87, 11.63], [-1.5, 4.33, 11.63], [-9.01, -3.46, 11.63], [-6.01, 6.94, 12.33], [-0.0, 3.47, 13.72], [-7.5, 6.07, 14.42], [-4.51, 6.07, 14.42], [-6.01, -1.74, 14.42], [-3.0, 5.2, 15.04], [-0.0, 3.47, 16.28], [-6.01, 6.94, 16.58], [-9.01, 5.2, 16.88], [-9.01, -1.73, 18.12], [-4.51, 7.8, 18.74], [-7.5, -2.6, 18.74], [-6.01, 5.21, 18.74], [-9.01, 5.2, 19.44], [-6.01, 6.94, 20.84], [-7.5, -0.86, 21.53], [-1.51, 4.34, 21.53], [-9.01, -3.48, 21.53], [-0.0, 3.47, 22.15], [-5.97, -3.16, 23.39], [-8.95, 5.03, 23.81], [-0.09, 3.6, 23.98], [-5.97, 6.93, 25.22], [-7.65, -4.02, 25.75], [-4.7, 5.7, 25.73], [-5.6, -1.85, 26.02], [-8.98, -1.78, 26.42], [-0.0, -0.0, 6.73], [-4.34, 7.42, 7.33], [-1.26, 8.14, 7.34], [-3.41, 0.05, 7.31], [-0.0, 6.93, 7.95], [-9.0, 5.19, 9.17], [-3.01, -1.72, 9.38], [-9.0, 1.7, 9.79], [-6.01, 0.0, 11.01], [-1.51, 9.53, 11.63], [-4.5, -0.87, 11.63], [-3.0, 6.94, 11.63], [-9.01, 1.73, 12.33], [-3.0, 8.67, 13.72], [-1.5, 6.07, 14.42], [-7.51, 0.87, 14.42], [-9.01, 3.46, 14.42], [-6.01, -0.0, 15.04], [-3.0, 8.67, 16.28], [-9.01, 1.73, 16.58], [-3.0, 5.2, 16.88], [-3.0, 8.67, 18.12], [-7.51, 2.6, 18.74], [-1.5, 7.8, 18.74], [-9.01, 0.01, 18.74], [-3.0, 5.2, 19.44], [-0.0, 6.94, 20.84], [-1.5, 9.54, 21.53], [-4.51, -0.86, 21.53], [-3.0, 6.93, 21.53], [-3.01, -1.73, 22.15], [-0.0, 7.19, 23.38], [-2.94, 5.05, 23.81], [-3.07, -1.6, 23.99], [-8.98, 1.71, 25.22], [-1.63, 6.36, 25.79], [-7.7, 0.49, 25.74], [-8.61, 3.35, 25.98], [-2.94, 8.65, 26.42], [-8.42, 0.76, 39.35], [-0.16, 7.26, 37.36], [-0.91, 5.97, 35.37], [-8.41, 0.77, 33.38], [-0.16, 7.26, 31.37], [-0.91, 5.96, 29.36], [-8.42, 3.36, 39.35], [-0.16, 9.86, 37.36], [-0.91, 8.57, 35.37], [-8.42, 3.37, 33.38], [-0.16, 9.87, 31.37], [-0.9, 8.57, 29.4], [-8.42, -4.44, 39.35], [-0.16, 2.06, 37.36], [-0.91, 0.77, 35.37], [-8.41, -4.44, 33.38], [-0.14, 2.05, 31.39], [-0.91, 0.77, 29.36], [-8.42, -1.84, 39.35], [-0.16, 4.66, 37.36], [-0.91, 3.37, 35.37], [-8.41, -1.83, 33.37], [-0.15, 4.68, 31.39], [-0.91, 3.36, 29.48], [-6.17, 2.06, 39.35], [-6.92, 3.36, 37.36], [-7.66, 2.07, 35.37], [-6.16, 2.07, 33.38], [-6.93, 3.36, 31.4], [-7.66, 2.06, 29.39], [-6.17, 4.66, 39.35], [-6.92, 5.96, 37.36], [-7.66, 4.67, 35.37], [-6.16, 4.67, 33.38], [-6.9, 5.96, 31.37], [-7.66, 4.67, 29.4], [-6.17, -3.14, 39.35], [-6.92, -1.84, 37.36], [-7.66, -3.14, 35.37], [-6.16, -3.14, 33.37], [-6.91, -1.84, 31.37], [-7.66, -3.15, 29.4], [-6.17, -0.54, 39.35], [-6.92, 0.76, 37.36], [-7.66, -0.53, 35.37], [-6.17, -0.54, 33.37], [-6.9, 0.78, 31.37], [-7.66, -0.52, 29.41], [-3.91, 3.36, 39.35], [-4.66, 4.66, 37.36], [-5.41, 3.37, 35.37], [-3.91, 3.37, 33.38], [-4.64, 4.69, 31.39], [-5.4, 3.36, 29.5], [-3.91, 5.96, 39.35], [-4.66, 7.26, 37.36], [-5.41, 5.97, 35.37], [-3.91, 5.98, 33.37], [-4.68, 7.28, 31.37], [-5.4, 5.96, 29.36], [-3.91, -1.84, 39.35], [-4.66, -0.54, 37.36], [-5.41, -1.83, 35.37], [-3.91, -1.83, 33.37], [-4.68, -0.55, 31.37], [-5.42, -1.84, 29.33], [-3.91, 0.76, 39.35], [-4.66, 2.06, 37.36], [-5.41, 0.77, 35.37], [-3.91, 0.76, 33.37], [-4.64, 2.04, 31.39], [-5.4, 0.77, 29.36], [-1.66, 4.66, 39.35], [-2.41, 5.96, 37.36], [-3.16, 4.67, 35.37], [-1.66, 4.66, 33.38], [-2.39, 5.95, 31.38], [-3.15, 4.66, 29.36], [-1.66, 7.27, 39.35], [-2.41, 8.56, 37.36], [-3.16, 7.27, 35.37], [-1.66, 7.26, 33.38], [-2.39, 8.56, 31.4], [-3.15, 7.26, 29.45], [-1.66, -0.54, 39.35], [-2.41, 0.76, 37.36], [-3.16, -0.53, 35.37], [-1.66, -0.53, 33.38], [-2.39, 0.79, 31.38], [-3.15, -0.53, 29.46], [-1.66, 2.06, 39.35], [-2.41, 3.36, 37.36], [-3.16, 2.07, 35.37], [-1.66, 2.07, 33.38], [-2.43, 3.37, 31.38], [-3.15, 2.07, 29.36]], "relaxed_positions_A": [[-3.01, 5.2, 6.73], [-7.34, 2.22, 7.33], [-4.26, 2.94, 7.34], [-6.42, 5.25, 7.31], [-3.0, 1.73, 7.95], [-2.99, 5.19, 9.17], [-6.01, 3.48, 9.38], [-3.0, 1.7, 9.79], [-9.01, -5.2, 11.01], [-4.51, 4.33, 11.63], [-7.5, 4.33, 11.63], [-6.01, 1.74, 11.63], [-3.0, 1.73, 12.33], [-6.01, 3.47, 13.72], [-4.5, 0.87, 14.42], [-1.51, 0.87, 14.42], [-3.0, 3.46, 14.42], [-9.01, 5.2, 15.04], [-6.01, 3.47, 16.28], [-3.0, 1.73, 16.58], [-6.01, 0.0, 16.88], [-6.01, 3.47, 18.12], [-1.51, 2.6, 18.74], [-4.5, 2.6, 18.74], [-3.0, 0.01, 18.74], [-6.01, 0.0, 19.44], [-3.0, 1.73, 20.84], [-4.5, 4.34, 21.53], [-7.51, 4.34, 21.53], [-6.01, 1.73, 21.53], [-6.01, 3.46, 22.14], [-3.35, 1.97, 23.33], [-5.98, -0.03, 23.68], [-6.17, 3.56, 23.97], [-3.08, 1.69, 25.14], [-4.6, 0.94, 25.84], [-1.57, 0.72, 25.62], [-2.91, 3.35, 25.91], [-5.91, 3.34, 26.41], [-6.01, -0.0, 6.73], [-1.33, 2.22, 7.33], [-7.26, -2.26, 7.34], [-0.41, 5.25, 7.31], [-6.01, 6.93, 7.95], [-6.0, -0.01, 9.17], [-0.01, 3.48, 9.38], [-6.0, 6.9, 9.79], [-3.0, 5.2, 11.01], [-7.51, -0.87, 11.63], [-1.5, 4.33, 11.63], [-9.01, -3.46, 11.63], [-6.01, 6.94, 12.33], [0.0, 3.47, 13.72], [-7.5, 6.07, 14.42], [-4.51, 6.07, 14.42], [-6.01, -1.74, 14.42], [-3.0, 5.2, 15.04], [0.0, 3.47, 16.28], [-6.01, 6.94, 16.58], [-9.01, 5.2, 16.88], [-9.01, -1.73, 18.12], [-4.51, 7.8, 18.74], [-7.5, -2.6, 18.74], [-6.01, 5.21, 18.74], [-9.01, 5.2, 19.44], [-6.01, 6.94, 20.84], [-7.5, -0.86, 21.53], [-1.51, 4.34, 21.53], [-9.01, -3.48, 21.53], [-0.02, 3.47, 22.15], [-5.88, -2.73, 23.88], [-8.83, 5.06, 23.83], [-0.23, 3.53, 23.97], [-5.88, 7.07, 25.65], [-7.59, -3.88, 26.0], [-4.81, 5.6, 25.73], [-5.25, -2.12, 26.99], [-9.27, -1.81, 26.41], [-0.0, -0.0, 6.73], [-4.34, 7.42, 7.33], [-1.26, 8.14, 7.34], [-3.41, 0.05, 7.31], [-0.0, 6.93, 7.95], [-9.0, 5.19, 9.17], [-3.01, -1.72, 9.38], [-9.0, 1.7, 9.79], [-6.01, 0.0, 11.01], [-1.51, 9.53, 11.63], [-4.5, -0.87, 11.63], [-3.0, 6.94, 11.63], [-9.01, 1.73, 12.33], [-3.0, 8.67, 13.72], [-1.5, 6.07, 14.42], [-7.51, 0.87, 14.42], [-9.01, 3.46, 14.42], [-6.01, 0.0, 15.04], [-3.0, 8.67, 16.28], [-9.01, 1.73, 16.58], [-3.0, 5.2, 16.88], [-3.0, 8.67, 18.12], [-7.51, 2.6, 18.74], [-1.5, 7.8, 18.74], [-9.01, 0.01, 18.74], [-3.0, 5.2, 19.44], [0.0, 6.94, 20.84], [-1.5, 9.54, 21.53], [-4.51, -0.86, 21.53], [-3.0, 6.93, 21.53], [-3.0, -1.73, 22.16], [0.15, 7.0, 23.38], [-3.01, 5.08, 23.77], [-2.95, -1.59, 24.0], [-8.93, 1.6, 25.21], [-1.6, 6.26, 25.74], [-7.68, 0.38, 25.79], [-8.69, 3.3, 25.94], [-2.57, 8.76, 26.44], [-8.43, 0.7, 39.31], [-0.17, 7.2, 37.33], [-0.92, 5.9, 35.33], [-8.41, 0.71, 33.33], [-0.14, 7.24, 31.34], [-0.88, 5.95, 29.33], [-8.43, 3.3, 39.31], [-0.17, 9.8, 37.33], [-0.92, 8.5, 35.33], [-8.42, 3.31, 33.34], [-0.14, 9.85, 31.34], [-0.87, 8.55, 29.39], [-8.43, -4.51, 39.31], [-0.17, 1.99, 37.33], [-0.92, 0.7, 35.33], [-8.41, -4.49, 33.33], [-0.12, 2.03, 31.34], [-0.89, 0.75, 29.34], [-8.43, -1.9, 39.31], [-0.17, 4.6, 37.33], [-0.92, 3.3, 35.33], [-8.39, -1.89, 33.31], [-0.12, 4.66, 31.34], [-0.89, 3.35, 29.45], [-6.18, 2.0, 39.31], [-6.93, 3.29, 37.33], [-7.67, 2.0, 35.33], [-6.16, 2.01, 33.33], [-6.92, 3.34, 31.35], [-7.65, 2.05, 29.36], [-6.18, 4.6, 39.31], [-6.93, 5.9, 37.33], [-7.67, 4.6, 35.33], [-6.16, 4.62, 33.33], [-6.89, 5.94, 31.31], [-7.65, 4.64, 29.35], [-6.18, -3.2, 39.31], [-6.93, -1.91, 37.33], [-7.67, -3.2, 35.33], [-6.17, -3.18, 33.31], [-6.86, -1.87, 31.23], [-7.66, -3.19, 29.32], [-6.18, -0.6, 39.31], [-6.93, 0.69, 37.33], [-7.67, -0.6, 35.33], [-6.17, -0.6, 33.3], [-6.88, 0.74, 31.31], [-7.65, -0.53, 29.33], [-3.92, 3.3, 39.31], [-4.68, 4.6, 37.33], [-5.42, 3.3, 35.33], [-3.92, 3.31, 33.33], [-4.64, 4.67, 31.34], [-5.39, 3.34, 29.45], [-3.92, 5.9, 39.31], [-4.68, 7.2, 37.33], [-5.42, 5.9, 35.33], [-3.92, 5.94, 33.32], [-4.68, 7.28, 31.25], [-5.39, 5.91, 29.32], [-3.92, -1.9, 39.31], [-4.68, -0.61, 37.33], [-5.42, -1.9, 35.33], [-3.93, -1.89, 33.31], [-4.69, -0.61, 31.24], [-5.39, -1.89, 28.93], [-3.92, 0.7, 39.31], [-4.68, 1.99, 37.33], [-5.42, 0.7, 35.33], [-3.92, 0.68, 33.31], [-4.64, 2.0, 31.33], [-5.39, 0.76, 29.3], [-1.67, 4.6, 39.31], [-2.42, 5.9, 37.33], [-3.17, 4.6, 35.33], [-1.66, 4.61, 33.33], [-2.39, 5.93, 31.33], [-3.14, 4.64, 29.32], [-1.67, 7.2, 39.31], [-2.42, 8.5, 37.33], [-3.17, 7.2, 35.33], [-1.66, 7.21, 33.33], [-2.4, 8.54, 31.35], [-3.11, 7.23, 29.39], [-1.67, -0.6, 39.31], [-2.42, 0.69, 37.33], [-3.17, -0.6, 35.33], [-1.66, -0.59, 33.33], [-2.39, 0.76, 31.34], [-3.12, -0.53, 29.41], [-1.67, 2.0, 39.31], [-2.42, 3.29, 37.33], [-3.17, 2.0, 35.33], [-1.66, 2.02, 33.33], [-2.42, 3.34, 31.34], [-3.14, 2.05, 29.33]], "largest_force_eV_per_A": 0.048}, "notes_on_the_results": {"known_limit": "Against measurements of liquid metals on crystals with a gap, this method's works of separation did worse than predicting no change. They are those of ideal, clean faces, and can be many times the measured ones, above all on diamond, SiC and nitrides. Our DFT code often warns that a k-mesh, which is shifted off Γ, lacks the crystal's symmetry. For 107 bulk crystals with that warning, the HSE06 gaps were within 0.1 eV of VASP's. Its effect on the slabs is untested. ", "warnings": ["The joined cell has rearranged, moving an atom of O in Ba₃Nb₂O₈ by 1.4 Å, and another search could end elsewhere."]}, "run_times": ["structure search with the learned potential PET-MAD and D3 (213 atoms): 734 s on 16 vCPUs (AMD EPYC).", "r²SCAN+rVV10 potentials and edges of a bulk crystal in our DFT code (13 atoms): 6 s on 16 vCPUs (AMD EPYC).", "HSE06 band edges of a bulk crystal in our DFT code (13 atoms): 11 s on 16 vCPUs (AMD EPYC).", "r²SCAN+rVV10 relaxation of a slab in our DFT code, 3 runs (96 to 213 atoms): 80 to 2,404 s each on 16 vCPUs (AMD EPYC).", "r²SCAN+rVV10 single point of a slab in our DFT code (213 atoms): 1,011 s on 60 vCPUs (Intel Xeon).", "r²SCAN+rVV10 single point of a slab in our DFT code, 2 runs (96 to 117 atoms): 172 to 190 s each on 16 vCPUs (AMD EPYC)."]}